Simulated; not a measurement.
{"title": "H dissolved in Ti, between its sites and at its vacancies", "series": ["H in elemental metals, at vacancies", "H in elemental metals, between the sites", "Light impurities in Ti, at vacancies", "Light impurities in Ti, between the sites"], "method": "Plane-wave PAW DFT in VASP 6.6.1, in a neutral periodic cell of the ideal crystal, of fixed size, with no spin–orbit coupling. The supercells have no spin, though PBEsol tested the guest's main structures for a moment. The learned potentials PET-OMat-S 1.0 and PET-MAD-S 1.6 proposed structures and shaped the optimiser's steps, and give none of the values. r²SCAN relaxed them with quicker settings: a coarse 2×2×2 k-mesh, a smearing of 0.2 eV, a cutoff of 400 eV, and softer PAW datasets, some with fewer semicore shells. Those also gave the guest's force constants, by central differences with the host held still. Its final energies are single points at 500 eV, with the recommended or harder datasets, on a 5×5×4 mesh in the coarse mesh's density (Harris's energy), extrapolated from a smearing of 0.1 eV to none. For those each structure was given any symmetry that it had within 0.1 Å, and stretched to those datasets' lattice, which was relaxed at 800 eV. r²SCAN+rVV10, PBEsol and RPBE gave single points at those structures on the coarse mesh, stretched to each one's own lattice (for r²SCAN+rVV10 only to first order, by the pressure), and take r²SCAN's correction for the mesh and its force constants. Each relaxed its own gases and elements.", "search": "Each potential relaxed the guest from starts all over the crystal and within 2.8 Å of each vacancy, and shook the lowest forms. r²SCAN screened the unlike low ones by single points, and relaxed the likeliest. A lower form can be missed, and the guest meets no other defect or guest. Twenty random cases were searched again, harder and from another seed but with the same potentials. They gave no lower interstitial, and one trap that was 0.04 eV lower. ", "definitions": "A solution energy is that of putting one guest atom in the crystal, in the lowest form found, and is positive where that costs energy. It's static unless it has the zero-point energies, of the guest and the gas alone. At a vacancy the guest may take the empty site or lie beside it, and the removed atom joins the host. A binding energy is that gained when an interstitial guest meets a vacancy that is already there. A solubility is the guests per host atom in equilibrium with 1 bar of each named gas, for an ideal gas and guests that don't meet. Above about −2 it only says how far the guest's activity must fall for the solution to be dilute, and any compound that the guest forms with the host would cap it. Values at a temperature count the guest's own harmonic vibrations and its equivalent places, but not the host's vibrations, expansion, melting or changes of phase, which can be worth a decade or two. A relaxation volume is the defect's swelling of the crystal at a fixed shape: the rise in the cell's pressure times its volume, over the bulk modulus for an even scaling of the perfect crystal. A free crystal's can differ much where the crystal is anisotropic or its atoms shift under pressure, and a small one even in sign. The strain energy is roughly what the even swelling would release, and hasn't been taken off.", "known_errors": "The main method was set against measurements of hydrogen in metals: 12 heats of solution were off by 24% on average (0.11 eV, at worst 0.29, and 4 too high), and their changes between hosts by 29%, with the right sign in 52 of the 53 large ones; 4 solubilities were off by 0.6 decades on average (at worst 0.8, and 1 too high); 6 vacancies' binding or dissociation energies were off by 10% on average (0.07 eV, at worst 0.13, and 4 too high), and their changes between hosts by 17%, with the right sign in 13 of the 13 large ones. That met our marks for the heats of solution, solubilities and vacancies' binding or dissociation energies. Any other quantity here is unchecked. In tests, a still finer mesh moved solution and binding energies by up to 0.07 eV (6%) in eight cases, harder datasets at 600 eV by up to 0.04 eV (1%) in six, and a self-consistent density moved five solution energies by up to 0.03 eV (1%). Seventeen metals' vacancies were within 3% of a second program's. The fine mesh's own correction can be 0.6 eV (20 to 60%), so the other methods, which borrow it, aren't wholly independent. The cell's size wasn't tested. Relaxation volumes come from the coarse mesh, and were up to 12% off for five interstitials, and probably about 20% for copper's vacancy, though one doubtful test gave 50%.", "host": {"name": "Ti", "structure": "hexagonal close-packed", "space_group": "P6_3/mmc (194)", "r²SCAN lattice constants, Å": [2.939, 2.939, 4.644], "r²SCAN bulk modulus, under a uniform stretch with no relaxation, GPa": 117, "supercell": "96 sites, about 12 Å or more from their images"}, "forms": {"as an interstitial": {"solution energy, eV": {"from H₂ gas": {"static": {"r²SCAN": -0.53, "r²SCAN+rVV10": -0.56, "PBEsol": -0.59, "RPBE": -0.29}, "with zero-point energies": {"r²SCAN": -0.48, "r²SCAN+rVV10": -0.52, "PBEsol": -0.55, "RPBE": -0.25}}}, "agreement": "r²SCAN, r²SCAN+rVV10, PBEsol and RPBE put the static solution energy from H₂ gas from -0.59 to -0.29 eV, a spread of 57% of r²SCAN's value.", "log₁₀ of the solubility in this form": {"under H₂": {"100 °C": {"r²SCAN": 3.8, "r²SCAN+rVV10": 4.3, "PBEsol": 4.6, "RPBE": 0.6}, "400 °C": {"r²SCAN": 0.6, "r²SCAN+rVV10": 0.9, "PBEsol": 1.0, "RPBE": -1.1}, "800 °C": {"r²SCAN": -0.8, "r²SCAN+rVV10": -0.6, "PBEsol": -0.6, "RPBE": -1.9}}}, "r²SCAN's lowest form": {"form": "The guest lies 2.05 Å from the nearest site, which is one of Ti.", "guest's nearest atoms' distances, Å": {"Ti": [2.09, 2.09, 2.09, 2.09, 2.09, 2.09]}, "guest's Bader charge, e": -0.75, "guest's Bader volume, Å³": 5.7, "quanta of the guest's vibrations, meV": [114, 114, 125], "relaxation volume, Å³": 2.1, "strain energy of the fixed cell, eV": 0.0, "atoms around the guest (x y z from it, Å)": "Ti 0.00 1.74 -1.16; Ti -1.50 -0.87 -1.16; Ti 1.50 -0.87 -1.16; Ti -1.50 0.87 1.16; Ti 1.50 0.87 1.16; Ti 0.00 -1.74 1.16; Ti -2.95 1.70 -1.17; Ti 2.95 1.70 -1.17"}, "other low forms": [{"static energy over that form, eV": {"r²SCAN": 0.08, "r²SCAN+rVV10": 0.1, "PBEsol": 0.12, "RPBE": 0.06}, "in r²SCAN": {"form": "The guest lies 1.76 Å from the nearest site, which is one of Ti.", "guest's nearest atoms' distances, Å": {"Ti": [1.84, 1.84, 1.84, 1.91]}, "guest's Bader charge, e": -0.92, "guest's Bader volume, Å³": 6.3, "quanta of the guest's vibrations, meV": [128, 178, 178], "relaxation volume, Å³": 3.7, "strain energy of the fixed cell, eV": 0.0, "atoms around the guest (x y z from it, Å)": "Ti 1.53 -0.88 0.49; Ti -1.53 -0.88 0.49; Ti 0.00 1.77 0.49; Ti 0.00 0.00 -1.91; Ti 0.00 0.00 2.84; Ti 2.94 1.70 0.46; Ti -2.94 1.70 0.46; Ti 0.00 -3.39 0.46; Ti 2.95 -0.01 -1.87; Ti -2.95 -0.01 -1.87; Ti -1.47 2.55 -1.87; Ti 1.47 2.55 -1.87; Ti 1.48 -2.55 -1.87; Ti -1.48 -2.55 -1.87"}}]}, "at a vacancy": {"lone vacancy's formation energy, eV": {"r²SCAN": 2.33, "r²SCAN+rVV10": 2.42, "PBEsol": 2.19, "RPBE": 2.05}, "solution energy, with the making of the vacancy, eV": {"from H₂ gas": {"static": {"r²SCAN": 1.52, "r²SCAN+rVV10": 1.57, "PBEsol": 1.37, "RPBE": 1.51}, "with zero-point energies": {"r²SCAN": 1.58, "r²SCAN+rVV10": 1.63, "PBEsol": 1.43, "RPBE": 1.57}}}, "binding energy, eV": {"static": {"r²SCAN": 0.28, "r²SCAN+rVV10": 0.28, "PBEsol": 0.23, "RPBE": 0.25}, "with zero-point energies": {"r²SCAN": 0.27, "r²SCAN+rVV10": 0.27, "PBEsol": 0.22, "RPBE": 0.23}}, "agreement": "r²SCAN, r²SCAN+rVV10, PBEsol and RPBE put the static binding energy from 0.23 to 0.28 eV, a spread of 18% of r²SCAN's value.", "log₁₀ of the vacancies per host atom that would trap half of the guests": {"100 °C": {"r²SCAN": -4.4, "r²SCAN+rVV10": -4.4, "PBEsol": -3.7, "RPBE": -3.9}, "400 °C": {"r²SCAN": -2.7, "r²SCAN+rVV10": -2.7, "PBEsol": -2.3, "RPBE": -2.4}, "800 °C": {"r²SCAN": -1.9, "r²SCAN+rVV10": -1.9, "PBEsol": -1.7, "RPBE": -1.7}}, "log₁₀ of the solubility in this form, with vacancies in equilibrium": {"under H₂": {"100 °C": {"r²SCAN": -23.3, "r²SCAN+rVV10": -24.0, "PBEsol": -21.4, "RPBE": -23.2}, "400 °C": {"r²SCAN": -14.1, "r²SCAN+rVV10": -14.5, "PBEsol": -13.1, "RPBE": -14.1}, "800 °C": {"r²SCAN": -9.9, "r²SCAN+rVV10": -10.1, "PBEsol": -9.2, "RPBE": -9.8}}}, "in r²SCAN": {"form": "The guest lies 1.95 Å from the nearest site, which is one of Ti. Site with no atom of its own within 0.7 Å: Ti (2.2 Å from the guest).", "guest's nearest atoms' distances, Å": {"Ti": [1.95, 2.05, 2.05, 2.09, 2.09]}, "guest's Bader charge, e": -0.75, "guest's Bader volume, Å³": 6.8, "quanta of the guest's vibrations, meV": [123, 125, 133], "relaxation volume, Å³": -3.4, "strain energy of the fixed cell, eV": 0.0, "atoms around the guest (x y z from it, Å)": "Ti 1.38 0.80 -1.12; Ti 1.41 -0.87 1.21; Ti -0.05 1.65 1.21; Ti -0.10 -1.79 -1.07; Ti -1.60 0.81 -1.07; Ti 2.85 1.65 1.22; Ti 2.85 -1.75 -1.12; Ti -0.09 3.35 -1.12"}}}, "run_times": ["a perfect crystal, relaxed in r²SCAN in VASP, 3 runs (2 atoms): 49 to 251 s each on 32 vCPUs (AMD EPYC, Intel Xeon).", "a perfect crystal, relaxed in PBEsol in VASP, 2 runs (2 atoms): 106 to 151 s each on 32 vCPUs (AMD EPYC).", "a perfect crystal, relaxed in RPBE in VASP, 2 runs (2 atoms): 98 to 138 s each on 32 vCPUs (AMD EPYC, Intel Xeon).", "a perfect crystal, relaxed in r²SCAN+rVV10 in VASP, 2 runs (2 atoms): 206 to 262 s each on 32 vCPUs (AMD EPYC).", "a reference gas, relaxed in r²SCAN in VASP, with its vibrations (2 atoms): 197 s on 16 vCPUs (AMD EPYC).", "a reference gas, relaxed in PBEsol in VASP, with its vibrations (2 atoms): 195 s on 16 vCPUs (AMD EPYC).", "a reference gas, relaxed in RPBE in VASP, with its vibrations (2 atoms): 90 s on 16 vCPUs (AMD EPYC).", "a reference gas, relaxed in r²SCAN+rVV10 in VASP, with its vibrations (2 atoms): 550 s on 16 vCPUs (AMD EPYC).", "single points in r²SCAN and r²SCAN+rVV10 in VASP, with Bader charges by critic2, and r²SCAN's levels on the fine mesh, 6 runs (95 to 97 atoms): 3,574 to 11,807 s each on 32 vCPUs (AMD EPYC, Intel Xeon).", "a PBEsol single point in VASP, on the coarse mesh, 6 runs (95 to 97 atoms): 811 to 1,067 s each on 16 vCPUs (AMD EPYC, Intel Xeon).", "a RPBE single point in VASP, on the coarse mesh, 6 runs (95 to 97 atoms): 976 to 1,413 s each on 16 vCPUs (AMD EPYC, Intel Xeon).", "a search for forms and paths with the learned potential PET-OMat-S 1.0, which only proposes structures (97 atoms): 333 s on 8 vCPUs (AMD EPYC).", "a search for forms and paths with the learned potential PET-MAD-S 1.6, which only proposes structures (97 atoms): 626 s on 8 vCPUs (AMD EPYC).", "the choice of the next runs, with any further paths from the learned potential PET-OMat-S 1.0, 3 runs: 2 s each on 4 vCPUs (AMD EPYC).", "a r²SCAN single point in VASP, to screen a proposed structure, 15 runs (95 to 97 atoms): 631 to 1,597 s each on 16 vCPUs (AMD EPYC, Intel Xeon).", "a r²SCAN relaxation in VASP, with the guest's force constants, 5 runs (96 to 97 atoms): 2,327 to 5,432 s each on 32 vCPUs (AMD EPYC, Intel Xeon).", "a r²SCAN search for a saddle in VASP, with the guest's force constants and a descent to its ends (97 atoms): 7,413 s on 32 vCPUs (AMD EPYC).", "PBEsol single points in VASP, with and without spin, 3 runs (96 to 97 atoms): 1,681 to 3,550 s each on 16 vCPUs (AMD EPYC, Intel Xeon).", "a search for single sites' forms with the learned potential PET-MAD-S 1.6, which only proposes structures (95 atoms): 170 s on 4 vCPUs (AMD EPYC).", "a search for single sites' forms with the learned potential PET-OMat-S 1.0, which only proposes structures (95 atoms): 131 s on 4 vCPUs (AMD EPYC).", "a r²SCAN relaxation in VASP (95 atoms): 1,692 s on 32 vCPUs (AMD EPYC).", "a search for the guest's forms at a vacancy with the learned potential PET-OMat-S 1.0, which only proposes structures (96 atoms): 89 s on 8 vCPUs (AMD EPYC).", "a search for the guest's forms at a vacancy with the learned potential PET-MAD-S 1.6, which only proposes structures (96 atoms): 162 s on 8 vCPUs (AMD EPYC)."]}